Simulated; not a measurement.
{"subject": "Diffusion of Cu in place of Al, with one Al vacancy, along the Σ5 (310)[001] symmetric tilt boundary of RhAl (CsCl type)", "series": ["Vacancies, alone or with a guest, diffusing along the Σ5 (310)[001] symmetric tilt boundary of RhAl (CsCl type), in which the moving element changes", "Diffusion of Cu in place of Al, with one Al vacancy, along grain boundaries of RhAl (CsCl type), in which the boundary changes"], "method": "Plane-wave PAW r²SCAN, at a cutoff of 450 eV, with no spin–orbit coupling, zero-point energy, tunnelling or entropy. The periodic cell has 156 sites and one defect, 8.9 Å from its images. Its size is fixed, as are the atoms at its second boundary, 12.7 Å away. The perfect crystal's cell has 128 sites, and meshes that are about as dense. The perfect crystal's lowest form was also relaxed in r²SCAN in a cell of 432 sites. That changes its lowest energy by -0.16 eV in r²SCAN, and the segregation energies count from there. PBEsol and RPBE take r²SCAN's change. The perfect crystal's barriers are still the smaller cell's. A learned potential proposed the defect's forms and the hops between them, some of several atoms at once, within about 4.5 Å of the boundary. An optimiser of ours then relaxed on r²SCAN's forces the forms that might be lowest, and the forms and saddles of the lowest routes, aiming at 0.03 eV/Å, on 5 k-points and with a Gaussian smearing of 0.25 eV. Those runs had no spin. It passed by those of the host's hops that the potential, corrected by the case's DFT results, put about 0.3 eV or more under their route's top. Hops in which atoms pass from site to site in a ring round the cell, or that take an antisite about half its width from the rest of the defect, were left out. Each relaxed hop was traced from end to end, in steps that move no atom by more than about 1 Å, so a short one may have no points but its ends and its top. No frequencies were calculated. Each energy is a single point on 27 k-points, with a search for lower electronic states, extrapolated from a smearing of 0.15 eV. There the program solves a few k-points and interpolates to the rest, and the search's trials take a coarser mesh. The other methods are such single points on r²SCAN's deciding structures, on 27 k-points, scaled to their own volume of RhAl: PBEsol (360 eV, lengths × 0.9977) and RPBE (360 eV, lengths × 1.0142). Lengths, charges and moments are r²SCAN's. A route is a chain of hops that carries Cu on without end, at least partly along the named direction, and its migration barrier is its highest point over that defect's lowest form. A guest and its vacancy or extra atom travel together, within about half the cell's width, so routes on which they part are left out. Of the host's atoms only Al was sent from site to site, so forms and routes with antisites weren't sought, though any that turned up count. They could raise or lower the barrier. Each migration barrier counts from the lowest state in its own cell, so where the boundary binds the mover it can have a higher one than the crystal and still carry more.", "known_errors": "In random cases without a gap, a second search, twice as hard and on another potential, changed the easiest direction's value by 0.03 eV on average (2% of the mean value), and by over 0.1 eV in 4 of 32, and the other direction's by 0.02 eV on average (1% of the mean value), and by over 0.1 eV in 3 of 32. In tests, mostly of metals' grain boundaries, a new search in a cell of about twice the area changed the easiest direction's value by 0.15 eV on average (8% of the mean value), and by over 0.1 eV in 7 of 12, and the other direction's by 0.13 eV on average (6% of the mean value), and by over 0.1 eV in 3 of 11. One ordered boundary or interface at 0 K isn't a real one, which is more disordered and has many routes. ", "lab_check": "Too few measurements could be compared to pass or fail our migration barriers in conducting compounds. The mean error of r²SCAN was 1.56 eV for 3 loosely measured activation energies of guests in films of TiN (205% of their size, with all of ours too high). Such measurements disagree widely, and a film may have open gaps between its grains.", "clean_boundary": {"method": "r²SCAN", "crystal": "CsCl type", "sigma": 5, "disorientation_deg": 36.87, "energy_J_m2": 1.503, "excess_volume_A": 0.47, "work_of_separation_J_m2": 3.5, "roomiest_hole_radius_A": 2.24, "roomiest_hole_radius_in_the_bulk_A": 1.67, "repeat_in_coincidence_cells": 1, "found_by": "A search of 1,000 trials on interatomic potentials, ranked by the learned PET-MAD, varied the grains' slide, the boundary's number of atoms and its repeat, at the crystal's composition. r²SCAN relaxed the lowest candidates, and this is the lowest of those that ended soundly, or the simplest that ties with it."}, "in_the_perfect_crystal": [{"defect": "Cu in place of Al, with one Al vacancy", "searched": {"PET-MAD": {"starts": 20, "forms": 5, "paths": 5}, "r²SCAN": {"forms": 5, "paths": 2}}, "forms": [{"form": "A", "Cu": {"neighbours_A": {"Rh": [2.61, 2.61, 2.61, 2.61, 2.61, 2.61, 2.61, 2.61], "Al": [2.93, 2.93, 2.93, 2.94, 2.95, 2.95]}, "next_atom_beyond_those_A": 4.2, "Voronoi_volume_A3": 13.4, "from_the_nearest_Al_site_A": 0.0, "Bader_charge_e": 0.14}, "emptiest_Al_site_before_it_was_emptied": {"neighbours_A": {"Rh": [2.58, 2.58, 2.58, 2.58, 2.58, 2.58, 2.58, 2.58], "Al": [2.98, 2.98, 2.98, 2.98, 2.98, 2.98]}, "next_atom_beyond_those_A": 4.21, "Voronoi_volume_A3": 13.2}, "nearest_atom_to_that_site_now_A": 2.58, "Cu_to_that_A": 6.66, "over_the_lowest_form_eV": {"r²SCAN": 0.0}}, {"form": "B", "Cu": {"neighbours_A": {"Rh": [2.6, 2.6, 2.61, 2.61, 2.61, 2.61, 2.61, 2.61], "Al": [2.91, 2.91, 2.93, 2.93, 2.95, 2.95]}, "next_atom_beyond_those_A": 4.19, "Voronoi_volume_A3": 13.4, "from_the_nearest_Al_site_A": 0.01, "Bader_charge_e": 0.14}, "emptiest_Al_site_before_it_was_emptied": {"neighbours_A": {"Rh": [2.58, 2.58, 2.58, 2.58, 2.58, 2.58, 2.58, 2.58], "Al": [2.98, 2.98, 2.98, 2.98, 2.98, 2.98]}, "next_atom_beyond_those_A": 4.21, "Voronoi_volume_A3": 13.2}, "nearest_atom_to_that_site_now_A": 2.57, "Cu_to_that_A": 4.2, "over_the_lowest_form_eV": {"r²SCAN": 0.06}}, {"form": "C", "Cu": {"neighbours_A": {"Rh": [2.59, 2.61, 2.61, 2.61, 2.61, 2.61, 2.61, 2.62], "Al": [2.92, 2.92, 2.93, 2.95, 2.95, 2.95]}, "next_atom_beyond_those_A": 4.19, "Voronoi_volume_A3": 13.4, "from_the_nearest_Al_site_A": 0.02, "Bader_charge_e": 0.14}, "emptiest_Al_site_before_it_was_emptied": {"neighbours_A": {"Rh": [2.58, 2.58, 2.58, 2.58, 2.58, 2.58, 2.58, 2.58], "Al": [2.98, 2.98, 2.98, 2.98, 2.98, 2.98]}, "next_atom_beyond_those_A": 4.21, "Voronoi_volume_A3": 13.2}, "nearest_atom_to_that_site_now_A": 2.55, "Cu_to_that_A": 5.14, "over_the_lowest_form_eV": {"r²SCAN": 0.08}}, {"form": "D", "Cu": {"neighbours_A": {"Rh": [2.58, 2.59, 2.59, 2.59, 2.62, 2.62, 2.62, 2.62], "Al": [2.92, 2.92, 2.92, 2.92, 2.97]}, "next_atom_beyond_those_A": 4.15, "Voronoi_volume_A3": 13.6, "from_the_nearest_Al_site_A": 0.03, "Bader_charge_e": 0.12}, "emptiest_Al_site_before_it_was_emptied": {"neighbours_A": {"Rh": [2.58, 2.58, 2.58, 2.58, 2.58, 2.58, 2.58, 2.58], "Al": [2.98, 2.98, 2.98, 2.98, 2.98, 2.98]}, "next_atom_beyond_those_A": 4.21, "Voronoi_volume_A3": 13.2}, "nearest_atom_to_that_site_now_A": 2.59, "Cu_to_that_A": 2.95, "over_the_lowest_form_eV": {"r²SCAN": 0.24}}], "main_hops": [{"hop": 1, "between_forms": ["D", "D"], "atoms_that_move_A": [["Cu", 2.93]], "Cu_at_the_top": {"neighbours_A": {"Rh": [2.33, 2.33, 2.33, 2.33]}, "next_atom_beyond_those_A": 3.27, "Voronoi_volume_A3": 17.3, "Bader_charge_e": 0.17}, "top_over_its_two_ends_eV": {"r²SCAN": [2.25, 2.25]}, "top_over_the_lowest_form_eV": {"r²SCAN": 2.49}}], "lowest_route_in_any_direction": {"hops_in_a_repeat": 5, "repeat_A": 2.98, "highest_hop": 1, "migration_barrier_eV": {"r²SCAN": 2.49, "PBEsol": 2.51, "RPBE": 2.24}}}], "at_the_boundary": [{"defect": "Cu in place of Al, with one Al vacancy", "searched": {"PET-MAD": {"starts": 91, "forms": 83, "paths": 185}, "r²SCAN": {"forms": 23, "paths": 10, "further_tops_looked_at": 2}}, "forms": [{"form": "A", "Cu": {"height_A": 1.16, "neighbours_A": {"Al": [2.35, 2.87, 2.87, 2.91, 2.93, 3.06], "Rh": [2.57, 2.58, 2.59, 2.6, 2.66, 2.67]}, "next_atom_beyond_those_A": 3.9, "Voronoi_volume_A3": 14.1, "from_the_nearest_Al_site_A": 0.14}, "emptiest_Al_site_before_it_was_emptied": {"height_A": 1.3, "neighbours_A": {"Rh": [2.5, 2.5, 2.53, 2.53, 2.62, 2.62], "Al": [2.6, 2.84, 2.9, 2.98, 2.98, 3.13]}, "next_atom_beyond_those_A": 3.96, "Voronoi_volume_A3": 14.2}, "nearest_atom_to_that_site_now_A": 2.24, "Cu_to_that_A": 3.86, "over_the_lowest_form_eV": {"r²SCAN": 0.0}}, {"form": "B", "Cu": {"height_A": 1.19, "neighbours_A": {"Al": [2.34, 2.84, 2.85, 3.02, 3.07], "Rh": [2.54, 2.58, 2.58, 2.61, 2.69, 2.7]}, "next_atom_beyond_those_A": 3.58, "Voronoi_volume_A3": 14.7, "from_the_nearest_Al_site_A": 0.12}, "emptiest_Al_site_before_it_was_emptied": {"height_A": 1.3, "neighbours_A": {"Rh": [2.5, 2.5, 2.53, 2.53, 2.62, 2.62], "Al": [2.6, 2.84, 2.9, 2.98, 2.98, 3.13]}, "next_atom_beyond_those_A": 3.96, "Voronoi_volume_A3": 14.2}, "nearest_atom_to_that_site_now_A": 2.19, "Cu_to_that_A": 2.94, "over_the_lowest_form_eV": {"r²SCAN": 0.16}}, {"form": "C", "Cu": {"height_A": 0.81, "neighbours_A": {"Rh": [2.63, 2.63, 2.65, 2.65, 2.84, 2.84], "Al": [2.85, 2.95, 2.95, 3.05, 3.19]}, "next_atom_beyond_those_A": 3.59, "Voronoi_volume_A3": 18.0, "from_the_nearest_Al_site_A": 0.5}, "emptiest_Al_site_before_it_was_emptied": {"height_A": 1.3, "neighbours_A": {"Rh": [2.5, 2.5, 2.53, 2.53, 2.62, 2.62], "Al": [2.6, 2.84, 2.9, 2.98, 2.98, 3.13]}, "next_atom_beyond_those_A": 3.96, "Voronoi_volume_A3": 14.2}, "nearest_atom_to_that_site_now_A": 2.12, "Cu_to_that_A": 2.12, "over_the_lowest_form_eV": {"r²SCAN": 0.57}}, {"form": "D", "Cu": {"height_A": 1.93, "neighbours_A": {"Rh": [2.54, 2.54, 2.63, 2.63, 2.72, 2.72, 2.72, 2.72], "Al": [2.8, 2.89, 2.89, 3.13]}, "next_atom_beyond_those_A": 3.85, "Voronoi_volume_A3": 14.6, "from_the_nearest_Al_site_A": 0.03}, "emptiest_Al_site_before_it_was_emptied": {"height_A": 3.06, "neighbours_A": {"Rh": [2.47, 2.47, 2.59, 2.59, 2.6, 2.6, 2.61, 2.61], "Al": [2.95, 2.98, 2.98, 2.98, 3.01, 3.2]}, "next_atom_beyond_those_A": 4.18, "Voronoi_volume_A3": 13.2}, "nearest_atom_to_that_site_now_A": 2.3, "Cu_to_that_A": 3.04, "over_the_lowest_form_eV": {"r²SCAN": 1.97}}, {"form": "E", "Cu": {"height_A": 3.12, "neighbours_A": {"Rh": [2.49, 2.49, 2.57, 2.57, 2.61, 2.61, 2.63, 2.63], "Al": [2.87, 2.88, 2.94, 2.94]}, "next_atom_beyond_those_A": 3.23, "Voronoi_volume_A3": 13.3, "from_the_nearest_Al_site_A": 0.08}, "emptiest_Al_site_before_it_was_emptied": {"height_A": 1.94, "neighbours_A": {"Rh": [2.51, 2.51, 2.64, 2.64, 2.69, 2.69, 2.71, 2.71], "Al": [2.9, 2.98, 2.98, 3.01, 3.16]}, "next_atom_beyond_those_A": 3.88, "Voronoi_volume_A3": 14.4}, "nearest_atom_to_that_site_now_A": 2.49, "Cu_to_that_A": 3.07, "over_the_lowest_form_eV": {"r²SCAN": 2.11}}], "main_hops": [{"hop": 1, "between_forms": ["B", "B"], "atoms_that_move_A": [["Cu", 2.9]], "Cu_at_the_top": {"height_A": 0.75, "neighbours_A": {"Al": [2.32, 2.55], "Rh": [2.36, 2.51, 2.59]}, "next_atom_beyond_those_A": 2.86, "Voronoi_volume_A3": 16.6}, "top_over_its_two_ends_eV": {"r²SCAN": [0.63, 0.63]}, "top_over_the_lowest_form_eV": {"r²SCAN": 0.78}}, {"hop": 2, "between_forms": ["A", "C"], "atoms_that_move_A": [["Al", 2.85]], "Al_at_the_top": {"height_A": 0.95, "neighbours_A": {"Rh": [2.31, 2.4, 2.42], "Al": [2.55], "Cu": [2.66]}, "next_atom_beyond_those_A": 3.05, "Voronoi_volume_A3": 16.7}, "top_over_its_two_ends_eV": {"r²SCAN": [1.32, 0.75]}, "top_over_the_lowest_form_eV": {"r²SCAN": 1.32}}, {"hop": 3, "between_forms": ["D", "E"], "atoms_that_move_A": [["Cu", 3.1]], "Cu_at_the_top": {"height_A": 2.42, "neighbours_A": {"Rh": [2.31, 2.31, 2.4, 2.4]}, "next_atom_beyond_those_A": 3.28, "Voronoi_volume_A3": 18.4}, "top_over_its_two_ends_eV": {"r²SCAN": [2.53, 2.39]}, "top_over_the_lowest_form_eV": {"r²SCAN": 4.49}}], "lowest_route_along_[001]": {"hops_in_a_repeat": 5, "repeat_A": {"[001]": 2.98, "[1-30]": 0.0}, "highest_hop": 2, "migration_barrier_eV": {"r²SCAN": 1.32, "PBEsol": 1.33, "RPBE": 1.15}}, "lowest_route_along_[1-30]": {"hops_in_a_repeat": 19, "repeat_A": {"[001]": 2.98, "[1-30]": 9.42}, "highest_hop": 3, "migration_barrier_eV": {"r²SCAN": 4.49, "PBEsol": 4.62, "RPBE": 4.07}}}], "result": {"in the perfect crystal": {"migration_barrier_eV": {"r²SCAN": 2.49, "PBEsol": 2.51, "RPBE": 2.24}}, "along [001]": {"migration_barrier_eV": {"r²SCAN": 1.32, "PBEsol": 1.33, "RPBE": 1.15}}, "along [1-30]": {"migration_barrier_eV": {"r²SCAN": 4.49, "PBEsol": 4.62, "RPBE": 4.07}}, "segregation_energy_eV_negative_if_bound": {"r²SCAN": -0.29, "PBEsol": -0.37, "RPBE": -0.23}, "easiest_top_over_the_lowest_state_in_the_perfect_crystal_eV": {"r²SCAN": 1.04, "PBEsol": 0.96, "RPBE": 0.91}, "easiest_direction_less_the_perfect_crystal_eV": {"r²SCAN": -1.16, "PBEsol": -1.18, "RPBE": -1.09}, "agreement": "The methods agree on the sign. In r²SCAN, PBEsol and RPBE the migration barrier is lower along the boundary. They span 0.09 eV, or 8% of the largest.", "with_the_segregation_energy_counted": {"about": "That difference plus the segregation energy is the change in the activation energy of the flux that this defect carries, while it's dilute and in equilibrium with the perfect crystal. A strongly bound one soon fills its sites, and then gains less. Another defect may carry more.", "easiest_direction_less_the_perfect_crystal_eV": {"r²SCAN": -1.45, "PBEsol": -1.55, "RPBE": -1.33}, "agreement": "The methods agree on the sign. In r²SCAN, PBEsol and RPBE that flux has a lower activation energy along the boundary. They span 0.22 eV, or 14% of the largest."}, "log10_rates": {"about": "The common logarithm of (kT/h) exp(−E/kT), per second, with that migration barrier as E. The prefactor is assumed, and entropies and correlation are left out, so it may be off by a few powers of ten. It's for a defect that is already there.", "at_100_C": {"easiest direction": {"r²SCAN": -4.9, "PBEsol": -5.1, "RPBE": -2.6, "spread": 2.5}, "perfect crystal": {"r²SCAN": -20.7, "PBEsol": -21.0, "RPBE": -17.4, "spread": 3.6}}, "at_400_C": {"easiest direction": {"r²SCAN": 3.3, "PBEsol": 3.2, "RPBE": 4.5, "spread": 1.3}, "perfect crystal": {"r²SCAN": -5.5, "PBEsol": -5.6, "RPBE": -3.6, "spread": 2.0}}}}, "structures": {"of": "Cu in place of Al, with one Al vacancy, at the boundary, relaxed in r²SCAN", "cell_A": [[8.9356, 0.0, 0.0], [0.0, 9.419, 0.0], [0.0, 0.0, 25.4271]], "boundary_at_z_A": 12.71, "symbols": "Rh Rh Rh Rh Rh Rh Rh Rh Rh Al Al Al Al Al Al Al Al Al Al Al Al Al Al Al Rh Rh Rh Rh Rh Rh Rh Rh Rh Rh Rh Rh Rh Rh Rh Rh Rh Rh Rh Rh Rh Rh Rh Rh Rh Rh Rh Rh Rh Rh Rh Rh Rh Rh Rh Rh Rh Rh Rh Rh Rh Rh Rh Rh Rh Rh Rh Rh Rh Rh Rh Rh Rh Rh Rh Rh Rh Rh Rh Rh Rh Rh Rh Rh Rh Rh Rh Rh Rh Al Al Al Al Al Al Al Al Al Al Al Al Al Al Al Al Al Al Al Al Al Al Al Al Al Al Al Al Al Al Al Al Al Al Al Al Al Al Al Al Al Al Al Al Al Al Al Al Al Al Al Al Al Al Al Al Al Al Al Al Al Cu", "lowest_form_A": [[0.0, 4.36, 0.0], [0.0, 1.32, 1.29], [0.0, 1.32, 24.13], [2.98, 4.36, 0.0], [2.98, 1.32, 1.29], [2.98, 1.32, 24.13], [5.96, 4.36, 0.0], [5.96, 1.32, 1.29], [5.96, 1.32, 24.13], [1.49, 8.92, 0.0], [1.49, 6.07, 1.3], [1.49, 3.24, 1.94], [1.49, 3.24, 23.49], [1.49, 6.07, 24.12], [4.47, 8.92, 0.0], [4.47, 6.07, 1.3], [4.47, 3.24, 1.94], [4.47, 3.24, 23.49], [4.47, 6.07, 24.12], [7.45, 8.92, 0.0], [7.45, 6.07, 1.3], [7.45, 3.24, 1.94], [7.45, 3.24, 23.49], [7.45, 6.07, 24.12], [0.0, 7.96, 2.09], [-0.0, 5.1, 3.07], [-0.0, 2.36, 4.04], [-0.0, 8.94, 4.97], [0.0, 6.11, 5.89], [0.0, 3.3, 6.89], [0.0, 0.49, 7.79], [0.0, 7.07, 8.71], [0.0, 4.31, 9.67], [-0.02, 1.43, 10.68], [0.0, 8.07, 11.44], [-0.02, 5.17, 12.75], [0.0, 8.08, 13.99], [0.0, 1.47, 14.74], [0.01, 4.29, 15.72], [0.0, 7.07, 16.71], [0.0, 0.49, 17.64], [0.0, 3.31, 18.53], [0.0, 6.11, 19.53], [0.0, 8.94, 20.45], [0.0, 2.36, 21.39], [0.0, 5.1, 22.36], [-0.0, 7.96, 23.34], [2.98, 7.96, 2.09], [2.98, 5.1, 3.07], [2.98, 2.36, 4.04], [2.98, 8.94, 4.97], [2.98, 6.11, 5.88], [2.98, 3.3, 6.89], [2.98, 0.5, 7.79], [2.98, 7.08, 8.71], [3.0, 4.3, 9.7], [3.01, 1.44, 10.72], [2.97, 8.06, 11.44], [2.96, 5.26, 12.71], [2.98, 8.05, 13.98], [2.97, 1.43, 14.72], [2.99, 4.29, 15.72], [2.98, 7.08, 16.71], [2.98, 0.49, 17.64], [2.98, 3.3, 18.54], [2.98, 6.11, 19.54], [2.98, 8.94, 20.45], [2.98, 2.36, 21.39], [2.98, 5.11, 22.36], [2.98, 7.96, 23.34], [5.96, 7.96, 2.09], [5.96, 5.1, 3.07], [5.96, 2.36, 4.04], [5.96, 8.94, 4.98], [5.96, 6.11, 5.89], [5.95, 3.3, 6.9], [5.95, 0.49, 7.8], [5.95, 7.07, 8.72], [5.94, 4.29, 9.73], [5.94, 1.48, 10.74], [5.95, 8.08, 11.44], [5.98, 5.16, 12.68], [5.95, 8.05, 13.98], [5.97, 1.43, 14.72], [5.94, 4.3, 15.74], [5.95, 7.08, 16.71], [5.95, 0.5, 17.64], [5.95, 3.3, 18.54], [5.96, 6.11, 19.54], [5.96, 8.94, 20.45], [5.96, 2.36, 21.39], [5.96, 5.11, 22.36], [5.96, 7.96, 23.34], [1.49, 0.45, 3.07], [1.49, 7.06, 3.99], [1.49, 4.21, 4.98], [1.49, 1.42, 5.91], [1.49, 8.01, 6.87], [1.5, 5.21, 7.81], [1.5, 2.38, 8.85], [1.49, 8.98, 9.69], [1.48, 6.12, 10.79], [1.5, 0.52, 12.71], [1.55, 3.38, 13.9], [1.5, 6.16, 14.68], [1.5, 9.0, 15.72], [1.51, 2.36, 16.62], [1.51, 5.2, 17.6], [1.49, 8.01, 18.56], [1.49, 1.42, 19.52], [1.49, 4.21, 20.44], [1.49, 7.06, 21.44], [1.49, 0.45, 22.36], [4.47, 0.45, 3.07], [4.47, 7.06, 3.99], [4.47, 4.21, 4.98], [4.47, 1.42, 5.91], [4.46, 8.01, 6.87], [4.46, 5.2, 7.82], [4.46, 2.37, 8.83], [4.46, 9.0, 9.7], [4.46, 6.15, 10.78], [4.39, 3.36, 11.78], [4.46, 0.46, 12.73], [4.47, 6.1, 14.62], [4.47, 8.98, 15.73], [4.46, 2.38, 16.56], [4.46, 5.21, 17.61], [4.47, 8.01, 18.56], [4.47, 1.42, 19.52], [4.47, 4.21, 20.45], [4.47, 7.06, 21.44], [4.47, 0.45, 22.36], [7.45, 0.45, 3.07], [7.45, 7.06, 3.99], [7.45, 4.21, 4.98], [7.45, 1.42, 5.9], [7.45, 8.01, 6.87], [7.44, 5.2, 7.83], [7.44, 2.36, 8.8], [7.44, 8.99, 9.7], [7.45, 6.16, 10.77], [7.5, 3.38, 11.44], [7.45, 0.49, 12.72], [7.39, 3.38, 14.0], [7.44, 6.16, 14.67], [7.43, 9.0, 15.73], [7.43, 2.36, 16.63], [7.43, 5.2, 17.59], [7.44, 8.01, 18.56], [7.45, 1.42, 19.52], [7.45, 4.21, 20.44], [7.45, 7.06, 21.44], [7.45, 0.45, 22.36], [1.49, 3.35, 11.55]], "top_of_the_easiest_route_A": [[0.0, 4.36, 0.0], [0.0, 1.32, 1.29], [0.0, 1.32, 24.13], [2.98, 4.36, 0.0], [2.98, 1.32, 1.29], [2.98, 1.32, 24.13], [5.96, 4.36, 0.0], [5.96, 1.32, 1.29], [5.96, 1.32, 24.13], [1.49, 8.92, 0.0], [1.49, 6.07, 1.3], [1.49, 3.24, 1.94], [1.49, 3.24, 23.49], [1.49, 6.07, 24.12], [4.47, 8.92, 0.0], [4.47, 6.07, 1.3], [4.47, 3.24, 1.94], [4.47, 3.24, 23.49], [4.47, 6.07, 24.12], [7.45, 8.92, 0.0], [7.45, 6.07, 1.3], [7.45, 3.24, 1.94], [7.45, 3.24, 23.49], [7.45, 6.07, 24.12], [0.01, 7.97, 2.08], [0.01, 5.11, 3.07], [0.01, 2.37, 4.03], [0.02, 8.96, 4.97], [0.02, 6.14, 5.88], [0.03, 3.33, 6.88], [0.03, 0.52, 7.78], [0.03, 7.11, 8.71], [0.06, 4.33, 9.67], [0.04, 1.47, 10.7], [0.03, 8.1, 11.44], [-0.04, 5.25, 12.7], [-0.03, 8.03, 13.98], [-0.05, 1.4, 14.75], [-0.01, 4.27, 15.74], [-0.04, 7.05, 16.73], [-0.03, 0.47, 17.65], [-0.02, 3.28, 18.55], [-0.02, 6.09, 19.55], [-0.02, 8.92, 20.46], [-0.01, 2.34, 21.4], [-0.01, 5.1, 22.36], [-0.01, 7.96, 23.34], [2.98, 7.97, 2.08], [2.98, 5.11, 3.07], [2.99, 2.37, 4.03], [3.0, 8.96, 4.97], [3.0, 6.14, 5.88], [3.0, 3.33, 6.88], [3.0, 0.52, 7.79], [3.0, 7.11, 8.71], [3.0, 4.33, 9.69], [3.04, 1.52, 10.74], [3.0, 8.12, 11.44], [3.02, 5.33, 12.64], [2.95, 8.01, 14.0], [2.93, 1.27, 14.88], [2.93, 4.27, 15.78], [2.95, 7.03, 16.73], [2.95, 0.45, 17.68], [2.95, 3.28, 18.56], [2.96, 6.09, 19.55], [2.96, 8.92, 20.47], [2.97, 2.34, 21.4], [2.97, 5.1, 22.36], [2.97, 7.96, 23.34], [5.96, 7.97, 2.08], [5.96, 5.11, 3.07], [5.97, 2.37, 4.04], [5.97, 8.96, 4.97], [5.98, 6.13, 5.89], [5.98, 3.33, 6.88], [5.98, 0.52, 7.79], [5.99, 7.1, 8.71], [6.01, 4.34, 9.66], [6.01, 1.5, 10.69], [5.98, 8.12, 11.43], [5.99, 5.16, 12.67], [5.93, 8.04, 13.98], [5.91, 1.44, 14.72], [5.9, 4.26, 15.71], [5.93, 7.04, 16.72], [5.93, 0.47, 17.65], [5.93, 3.28, 18.54], [5.94, 6.09, 19.54], [5.94, 8.92, 20.46], [5.94, 2.34, 21.39], [5.95, 5.1, 22.36], [5.95, 7.96, 23.34], [1.5, 0.46, 3.07], [1.5, 7.07, 3.98], [1.5, 4.22, 4.97], [1.51, 1.44, 5.9], [1.51, 8.03, 6.86], [1.52, 5.24, 7.8], [1.52, 2.4, 8.85], [1.53, 9.03, 9.7], [1.5, 6.16, 10.78], [1.51, 0.54, 12.75], [3.36, 3.18, 13.66], [1.46, 6.07, 14.64], [1.42, 8.9, 15.76], [1.45, 2.35, 16.6], [1.45, 5.18, 17.63], [1.47, 7.98, 18.57], [1.47, 1.4, 19.53], [1.47, 4.19, 20.45], [1.48, 7.04, 21.44], [1.48, 0.44, 22.36], [4.47, 0.46, 3.07], [4.48, 7.07, 3.98], [4.48, 4.22, 4.98], [4.49, 1.44, 5.9], [4.49, 8.03, 6.86], [4.47, 5.23, 7.81], [4.49, 2.4, 8.8], [4.48, 9.04, 9.7], [4.5, 6.22, 10.74], [4.57, 3.46, 11.44], [4.44, 0.48, 12.75], [4.45, 6.09, 14.65], [4.46, 8.92, 15.76], [4.44, 2.35, 16.6], [4.44, 5.17, 17.61], [4.44, 7.98, 18.57], [4.45, 1.4, 19.53], [4.45, 4.19, 20.45], [4.46, 7.04, 21.44], [4.46, 0.44, 22.36], [7.45, 0.46, 3.07], [7.46, 7.07, 3.98], [7.46, 4.22, 4.97], [7.46, 1.44, 5.9], [7.47, 8.03, 6.86], [7.49, 5.24, 7.8], [7.49, 2.39, 8.79], [7.49, 9.02, 9.69], [7.48, 6.2, 10.78], [7.55, 3.42, 11.44], [7.46, 0.5, 12.73], [7.44, 3.36, 14.0], [7.43, 6.13, 14.68], [7.41, 8.99, 15.71], [7.42, 2.34, 16.62], [7.42, 5.15, 17.58], [7.42, 7.98, 18.56], [7.43, 1.4, 19.53], [7.43, 4.19, 20.45], [7.43, 7.04, 21.44], [7.44, 0.44, 22.36], [1.48, 3.36, 11.78]]}, "run_times": ["search for forms and paths on the learned potential PET-MAD (155 atoms): 2,614 s on 16 vCPUs (AMD EPYC).", "r²SCAN relaxations of forms, paths and saddles in the DFT code, 11 runs (155 atoms): 12 to 104 s each on one H100.", "force constants on the learned potential PET-MAD, from which DFT's optimiser starts, 10 runs (155 atoms): 37 to 286 s each on 8 vCPUs (AMD EPYC, Intel Xeon).", "search for forms and paths on the learned potential PET-MAD, 11 runs (127 to 155 atoms): 4 to 536 s each on 8 vCPUs (AMD EPYC, Intel Xeon).", "r²SCAN single point, with a search for lower electronic states, in the DFT code, 16 runs (127 to 432 atoms): 32 to 139 s each on one H100.", "PBEsol stresses of the perfect crystal, for its lattice, in the DFT code (2 atoms): 10 s on 16 vCPUs (AMD EPYC).", "PBEsol single point, with a search for lower electronic states, in the DFT code, 6 runs (127 to 155 atoms): 19 to 32 s each on one H100.", "RPBE stresses of the perfect crystal, for its lattice, in the DFT code (2 atoms): 8 s on 16 vCPUs (AMD EPYC).", "RPBE single point, with a search for lower electronic states, in the DFT code, 6 runs (127 to 155 atoms): 21 to 41 s each on one H100.", "r²SCAN single point, with a search for lower electronic states, in the DFT code (156 atoms): 38 s on one H200.", "PBEsol single point, with a search for lower electronic states, in the DFT code (156 atoms): 18 s on one H200.", "RPBE single point, with a search for lower electronic states, in the DFT code (156 atoms): 21 s on one H200.", "r²SCAN relaxations of forms, paths and saddles in the DFT code, 6 runs (127 atoms): 115 to 440 s each on 8 vCPUs (AMD EPYC, AMD EPYC 9755).", "r²SCAN single point, with a search for lower electronic states, in the DFT code (128 atoms): 207 s on 16 vCPUs (AMD EPYC).", "PBEsol single point, with a search for lower electronic states, in the DFT code (128 atoms): 87 s on 16 vCPUs (AMD EPYC).", "RPBE single point, with a search for lower electronic states, in the DFT code (128 atoms): 80 s on 16 vCPUs (AMD EPYC).", "r²SCAN relaxation (127 atoms): 149 s on 8 vCPUs (AMD EPYC 9755).", "r²SCAN relaxation (431 atoms): 21 s on one H100."]}